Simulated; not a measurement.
{"formula": "RaAl2As2O7", "space_group": "R32", "property": "effective masses", "method": {"name": "r²SCAN without spin–orbit coupling or phonons, as the bare bands' conductivity masses, averaged over each edge's carriers at 300 K", "program": "The DFT code and BoltzTraP2 26.3.1"}, "notes": ["A carrier's mass is the harmonic mean over directions.", "The distance to the next band is the least at one k-point, among the states within 0.1 eV of the edge.", "Coordinates of k are in the reciprocal axes of the conventional cell.", "The remaining notes are on the crystal's structure and ground state.", "Nearly all the compounds of Ra from which the hull is built are copies of like elements' compounds, so a missing competing phase is likelier than usual.", "The gap in r²SCAN is typically 20 to 30% too narrow, by our tests."], "caution": "Some of these results are doubtful; see the notes after them.", "structure": {"cell": {"a": 5.357, "c": 24.45}, "sites": [["Ra", "3a", 0, 0, 0], ["Al", "6c", 0, 0, 0.4308], ["As", "6c", 0, 0, 0.2274], ["O", "3b", 0, 0, 0.5], ["O", "18f", 0.0108, 0.4504, 0.9314]], "relaxed_in": "r²SCAN", "starting_structure": "a guess, made by putting other elements into another crystal's structure, with its cell estimated from like compounds, by learned potentials and a fit to DFT's volumes"}, "values": {"electron_mass_mₑ": 1.8, "electron_masses_by_direction_mₑ": {"in the ab plane": 1.4, "along c": 3.1}, "electron_density_of_states_mass_mₑ": 5.7, "effective_density_of_conduction_states_at_300_K_per_cm3": 3.4e+20, "conduction_bottom_at": "near k = (0.25, 0.38, 1)", "distance_to_the_next_conduction_band_eV": 0.47, "hole_mass_mₑ": 5.7, "hole_masses_by_direction_mₑ": {"in the ab plane": 8.7, "along c": 3.4}, "hole_density_of_states_mass_mₑ": 17, "effective_density_of_valence_states_at_300_K_per_cm3": 1.8e+21, "valence_top_at": "near k = (0.22, 0.22, 0)", "distance_to_the_next_valence_band_eV": 0.0}, "ground_state": {"method": "r²SCAN", "program": "dft", "energy_above_hull_meV_per_atom": 0, "magnetic_order": "none"}, "notes_on_the_results": {"notes": ["HSE06 puts a band edge in another valley, so the masses may differ from these."], "on_the_method": {"known_error": "We have no test on bands as narrow as its holes', whose masses depend strongly on the functional, and whose real carriers often hop as small polarons, while in our tests the electrons' masses of 12 semiconductors were 8% off HSE06's."}}, "run_times": {"this_property": ["r²SCAN single point with band energies, 2 runs (12 atoms, 49 k-points): 6 s (bands at 2 k-points) and 14 s (bands at 35 k-points) on 4 vCPUs (AMD EPYC).", "r²SCAN single point with band energies, 4 runs (12 atoms, 49 k-points): from 14 s (bands at 320 k-points) to 35 s (bands at 264 k-points) on 16 vCPUs, summing to 79 s.", "BoltzTraP2, band interpolation and Boltzmann transport (12 atoms, 4 bands, 477 irreducible k-points): 4 s on 4 vCPUs (AMD EPYC).", "Together these used 23 vCPU-minutes."]}}